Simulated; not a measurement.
{"material": "Pnma GaO₂H(100) on F-43m YPtSb(100)", "family": "junctions of semiconductors and insulators", "design": {"substrate": "YPtSb", "film": "GaO2H", "fit": 1}, "method": "One abrupt interface between two stoichiometric slabs in vacuum, at 0 K, with the film strained to the substrate. Indices are on the axes of each space group's standard setting. Each crystal was relaxed beforehand in r²SCAN+rVV10 in VASP. The learned potential PET-MAD ranked its faces and endings, and with D3 chose the arrangement, and but for magnetic metals and some other magnets set the film's thinning and inner displacements and each slab's far face, which DFT holds as they are. r²SCAN+rVV10 in our DFT code (PAW, 480 eV, dipole correction) relaxed up to 6 Å on each side of the interface, and the same atoms of each slab alone, for up to three pairs of endings. The values are those of the pair with the highest work of separation less the cost of its two cuts, which is the potential's less what the bare slabs gain in DFT. Band edges are those of the unstrained bulk crystals in HSE06, plus any spin–orbit shift from r²SCAN in VASP, lined up by the atoms' potentials in each slab's middle, and followed to the interface along any field there.", "check_against_measurements": {"summary": "The valence offsets were compared with published measurements on 103 pairs, whatever face was measured, and the conduction offsets on 40, many of them derived from measured gaps. They were 0.91 and 0.93 eV off (root mean square). Half of the valence offsets were within 0.38 eV, but 19 missed by over 1 eV, and the worst by 3.9 eV. Sorted afterwards, those with a face that is said to be made neutral by a partly filled plane, or with a warning of a field, did no better than predicting no change, and those with a gap of over 6 eV were about 1.2 eV off. The work and the dipole are unchecked. About a fifth of the library was added after this comparison: most of its magnets, ordered alloys and semimetals, every crystal of over 24 atoms, and those with Pr, Nd or a noble gas.", "properties": {"valence offset": {"bar": "missed, with a mean error in a change of 0.92 eV, against a bar of 0.35 and 1.76 for predicting no change", "least_change_taken_as_resolved": "0.95 eV"}, "conduction offset": {"bar": "missed, with a mean error in a change of 0.70 eV, against a bar of 0.35 and 1.42 for predicting no change", "least_change_taken_as_resolved": "0.95 eV"}}}, "known_limit": "Our DFT code often warns that a k-mesh, which is shifted off Γ, lacks the crystal's symmetry. For 107 bulk crystals with that warning, the HSE06 gaps were within 0.1 eV of VASP's. Its effect on the slabs is untested.", "warnings": ["Nothing tests how far the two crystals would react in time, or whether this interface could be grown. Other faces, endings or oxygen contents can give very different values."], "caution": "Some of these results are doubtful; see the notes after them.", "substrate": {"formula": "YPtSb", "space_group": "F-43m", "lattice_lengths_A": [6.566, 6.566, 6.566], "face": "(100)", "cells_in_the_ending": 2, "outer_planes_before_relaxing": "Pt, Y₂Sb₂ at 1.6 Å", "on_the_relaxed_bare_face": "each element's outermost atom lies at a depth of 0.0 Å for Pt, 1.0 Å for Sb and 1.1 Å for Y", "hse06_gap_eV": 0.64, "r2scan_rvv10_gap_without_spin_orbit_coupling_eV": 0.53, "spin_orbit_coupling_included": true, "bare_ionisation_energy_eV": 3.83, "bare_electron_affinity_eV": 3.19}, "film": {"formula": "GaO2H", "space_group": "Pnma", "lattice_lengths_A": [9.763, 2.968, 4.479], "face": "(100)", "cells_in_the_ending": 1, "outer_planes_before_relaxing": "O, H at 0.3 Å, Ga at 0.8 Å, O at 1.3 Å", "on_the_relaxed_bare_face": "each element's outermost atom lies at a depth of 0.0 Å for O, 0.0 Å for H and 1.0 Å for Ga", "note": "The lattice lengths are the unstrained crystal's, and the bare levels the strained film's.", "hse06_gap_eV": 5.52, "r2scan_rvv10_gap_without_spin_orbit_coupling_eV": 4.35, "spin_orbit_coupling_included": true, "bare_ionisation_energy_eV": 8.55, "bare_electron_affinity_eV": 3.03}, "fit": "6 cells of GaO₂H(100) on 4 of YPtSb(100), with [010] along [01-1], in 86.2 Å² and 276 atoms; the film is strained by +4.3% and +3.6% in the plane and −2.7% along its normal", "values": {"valence_offset_eV": -4.87, "conduction_offset_eV": 0.01, "work_of_separation_J_per_m2": 1.13, "shortest_distance_across_A": 2.32, "interface_dipole_eV": -0.15, "alignment": "between types I and II, as the two conduction edges are nearly level"}, "standard_errors": {}, "definitions": {"valence_offset_eV": "The film's valence edge less the substrate's.", "conduction_offset_eV": "The film's conduction edge less the substrate's.", "work_of_separation_J_per_m2": "The energy to part the interface into two relaxed slabs, with the film still strained.", "shortest_distance_across_A": "The shortest distance between an atom of the substrate and one of the film.", "interface_dipole_eV": "How far joining raises the film's levels against the substrate's, from where a common vacuum level puts them."}, "search": ["the learned potential PET-MAD, with D3's dispersion, relaxed 32 placings, and has a work of separation of 1.16 J/m² for this one", "YPtSb(100) is made neutral by a partly filled outer plane, and ends, before relaxing and in 2 cells of its face, in Pt, Y₂Sb₂ at 1.6 Å", "GaO₂H ends, before relaxing and in one cell of its face, in O, H at 0.3 Å, Ga at 0.8 Å, O at 1.3 Å"], "other_endings": [], "bonding": "shortest distance across 2.32 Å (O–Y, the film's atom first); contacts within 1.17 times their covalent radii and 0.7 Å of both atoms' shortest: O–Y 5.8 per nm² at 2.32–2.68 Å, Ga–Pt 2.3 per nm² at 2.52–2.60 Å", "structure": {"cell_A": [[0.0, 9.285, 0.0], [-9.285, 0.0, 0.0], [0.0, 0.0, 56.0]], "symbols": "Pt Y Sb Y Sb Pt Pt Y Sb Y Sb Pt Pt Y Sb Y Sb Pt Pt Y Sb Y Sb Pt Pt Y Sb Y Sb Pt Pt Y Sb Y Sb Pt Pt Y Sb Y Sb Pt Pt Y Sb Y Sb Pt Pt Y Sb Y Sb Pt Pt Y Sb Y Sb Pt Pt Y Sb Y Sb Pt Pt Y Sb Y Sb Pt Pt Y Sb Y Sb Pt Pt Y Sb Y Sb Pt O H Ga O O Ga H O O H Ga O O Ga H O O H Ga O O Ga H O O H Ga O O Ga H O O H Ga O O Ga H O O H Ga O O Ga H O O H Ga O O Ga H O O H Ga O O Ga H O O H Ga O O Ga H O O H Ga O O Ga H O O H Ga O O Ga H O O H Ga O O Ga H O O H Ga O O Ga H O O H Ga O O Ga H O O H Ga O O Ga H O O H Ga O O Ga H O O H Ga O O Ga H O O H Ga O O Ga H O O H Ga O O Ga H O O H Ga O O Ga H O O H Ga O O Ga H O O H Ga O O Ga H O O H Ga O O Ga H O O H Ga O O Ga H O", "substrate_atoms": 84, "positions_from_the_learned_potential_A": [[-9.28, 2.33, 7.37], [-9.28, 9.17, 8.51], [-2.39, 2.33, 8.45], [-9.28, 4.76, 8.51], [-6.89, 2.32, 8.45], [-6.96, 4.65, 10.13], [-2.32, 4.65, 10.13], [-2.32, 6.97, 11.77], [-9.28, 4.65, 11.77], [-2.32, 2.32, 11.77], [-9.28, 0.0, 11.77], [-9.28, 2.32, 13.4], [-9.28, 6.96, 13.4], [-0.0, 0.0, 15.04], [-2.32, 2.32, 15.04], [0.0, 4.64, 15.04], [-6.96, 2.32, 15.04], [-6.96, 4.64, 16.68], [-2.32, 4.64, 16.68], [-6.96, 2.32, 18.32], [0.0, 4.64, 18.32], [-2.32, 2.32, 18.32], [0.0, 0.0, 18.32], [-0.0, 2.32, 19.96], [0.0, 6.96, 19.96], [-0.0, 0.0, 21.6], [-2.32, 2.32, 21.6], [0.0, 4.64, 21.6], [-2.32, 6.96, 21.6], [-6.96, 4.64, 23.25], [-2.32, 4.64, 23.25], [-6.97, 2.32, 24.87], [-9.28, 4.65, 24.9], [-6.97, 6.97, 24.87], [-0.0, 0.0, 24.93], [-0.02, 2.32, 26.55], [-9.28, 7.0, 26.57], [-0.27, 0.0, 28.42], [-2.35, 2.24, 27.99], [-9.06, 4.7, 28.28], [-6.97, 2.44, 28.05], [-2.25, 4.47, 29.25], [-4.64, 6.97, 7.37], [-4.64, 4.53, 8.51], [-7.03, 6.97, 8.45], [-4.64, 0.12, 8.51], [-2.25, 6.97, 8.45], [-2.32, 0.0, 10.13], [-6.97, 0.0, 10.13], [-6.96, 2.32, 11.77], [-4.64, 0.0, 11.77], [-6.96, 6.97, 11.77], [-4.64, 4.64, 11.77], [-4.64, 6.96, 13.4], [-4.64, 2.32, 13.4], [-4.64, 4.64, 15.04], [-6.96, 6.96, 15.04], [-4.64, 0.0, 15.04], [-2.32, 6.96, 15.04], [-2.32, 0.0, 16.68], [-6.96, 0.0, 16.68], [-2.32, 6.96, 18.32], [-4.64, 0.0, 18.32], [-6.96, 6.96, 18.32], [-4.64, 4.64, 18.32], [-4.64, 6.96, 19.96], [-4.64, 2.32, 19.96], [-4.64, 4.64, 21.6], [-6.96, 6.96, 21.6], [-4.64, 0.0, 21.6], [-6.96, 2.32, 21.6], [-2.32, 0.0, 23.25], [-6.96, 0.0, 23.25], [-2.31, 6.97, 24.87], [-4.64, 9.28, 24.91], [-2.32, 2.32, 24.84], [-4.65, 4.64, 24.88], [-4.64, 6.96, 26.53], [-4.64, 2.29, 26.53], [-4.8, 4.64, 28.23], [-6.94, 6.93, 28.07], [-4.39, 9.19, 28.34], [-2.33, 6.88, 28.07], [-6.95, 0.07, 29.06], [-1.39, 0.42, 48.63], [-2.36, 0.41, 48.57], [-5.23, 8.15, 47.64], [-4.03, 0.42, 47.27], [-1.77, 8.15, 46.16], [-2.89, 0.42, 45.74], [-5.0, 8.15, 45.13], [-4.05, 8.15, 44.87], [-2.31, 0.42, 43.82], [-1.35, 0.42, 43.54], [-3.47, 8.15, 42.96], [-4.59, 0.42, 42.5], [-2.27, 8.16, 41.44], [-1.15, 0.42, 40.98], [-3.68, 8.16, 40.41], [-4.63, 8.16, 40.12], [-1.75, 0.42, 39.06], [-2.7, 0.41, 38.78], [-5.23, 8.15, 38.21], [-4.11, 0.42, 37.74], [-1.78, 8.16, 36.69], [-2.91, 0.42, 36.23], [-5.03, 8.15, 35.65], [-4.07, 8.15, 35.37], [-2.33, 0.4, 34.3], [-1.37, 0.4, 34.09], [-3.49, 8.16, 33.47], [-4.61, 0.42, 32.96], [-2.3, 8.15, 31.91], [-1.17, 0.39, 31.66], [-3.74, 8.17, 30.93], [-4.65, 8.22, 30.52], [-6.03, 0.42, 48.63], [-7.0, 0.41, 48.57], [-0.59, 8.15, 47.64], [-8.68, 0.42, 47.27], [-6.41, 8.15, 46.16], [-7.53, 0.42, 45.74], [-0.36, 8.15, 45.13], [-8.69, 8.15, 44.87], [-6.95, 0.42, 43.82], [-6.0, 0.42, 43.54], [-8.11, 8.15, 42.96], [-9.24, 0.42, 42.5], [-6.91, 8.16, 41.44], [-5.79, 0.42, 40.98], [-8.32, 8.16, 40.41], [-9.28, 8.16, 40.12], [-6.39, 0.42, 39.06], [-7.35, 0.41, 38.78], [-0.58, 8.15, 38.21], [-8.75, 0.42, 37.74], [-6.43, 8.16, 36.69], [-7.55, 0.42, 36.23], [-0.38, 8.15, 35.65], [-8.71, 8.15, 35.37], [-6.96, 0.41, 34.29], [-6.0, 0.42, 34.01], [-8.07, 8.14, 33.49], [-9.21, 0.39, 33.04], [-6.91, 8.12, 31.91], [-5.81, 0.45, 31.45], [-8.53, 8.13, 30.77], [-0.2, 8.16, 30.53], [-1.39, 6.61, 48.63], [-2.36, 6.6, 48.57], [-5.23, 5.06, 47.64], [-4.03, 6.61, 47.27], [-1.77, 5.06, 46.16], [-2.89, 6.61, 45.74], [-5.0, 5.06, 45.13], [-4.05, 5.06, 44.87], [-2.31, 6.61, 43.82], [-1.35, 6.61, 43.54], [-3.47, 5.06, 42.96], [-4.59, 6.61, 42.5], [-2.27, 5.06, 41.44], [-1.15, 6.61, 40.98], [-3.68, 5.06, 40.41], [-4.63, 5.06, 40.12], [-1.75, 6.61, 39.06], [-2.7, 6.6, 38.78], [-5.23, 5.06, 38.21], [-4.11, 6.61, 37.74], [-1.78, 5.06, 36.69], [-2.91, 6.61, 36.23], [-5.03, 5.06, 35.65], [-4.07, 5.06, 35.37], [-2.32, 6.62, 34.3], [-1.37, 6.62, 34.03], [-3.45, 5.08, 33.48], [-4.57, 6.61, 32.97], [-2.25, 5.13, 31.96], [-1.09, 6.61, 31.5], [-3.91, 5.12, 30.84], [-4.85, 5.1, 30.54], [-6.03, 6.61, 48.63], [-7.0, 6.6, 48.57], [-0.59, 5.06, 47.64], [-8.68, 6.61, 47.27], [-6.41, 5.06, 46.16], [-7.53, 6.61, 45.74], [-0.36, 5.06, 45.13], [-8.69, 5.06, 44.87], [-6.95, 6.61, 43.82], [-6.0, 6.61, 43.54], [-8.11, 5.06, 42.96], [-9.24, 6.61, 42.5], [-6.91, 5.06, 41.44], [-5.79, 6.61, 40.98], [-8.32, 5.06, 40.41], [-9.28, 5.06, 40.12], [-6.39, 6.61, 39.06], [-7.35, 6.6, 38.78], [-0.58, 5.06, 38.21], [-8.75, 6.61, 37.74], [-6.43, 5.06, 36.69], [-7.55, 6.61, 36.23], [-0.38, 5.06, 35.65], [-8.71, 5.06, 35.37], [-6.96, 6.59, 34.29], [-6.0, 6.59, 34.04], [-8.16, 5.03, 33.44], [-9.21, 6.62, 32.99], [-6.93, 5.05, 31.9], [-5.78, 6.62, 31.53], [-8.3, 5.25, 30.95], [-9.19, 5.31, 30.5], [-1.39, 3.51, 48.63], [-2.36, 3.51, 48.57], [-5.23, 1.96, 47.64], [-4.03, 3.51, 47.27], [-1.77, 1.96, 46.16], [-2.89, 3.51, 45.74], [-5.0, 1.96, 45.13], [-4.05, 1.96, 44.87], [-2.31, 3.51, 43.82], [-1.35, 3.52, 43.54], [-3.47, 1.96, 42.96], [-4.59, 3.51, 42.5], [-2.27, 1.97, 41.44], [-1.15, 3.51, 40.98], [-3.68, 1.97, 40.41], [-4.63, 1.97, 40.12], [-1.75, 3.51, 39.06], [-2.7, 3.51, 38.78], [-5.23, 1.96, 38.21], [-4.11, 3.51, 37.74], [-1.78, 1.97, 36.69], [-2.91, 3.51, 36.23], [-5.03, 1.96, 35.65], [-4.07, 1.96, 35.37], [-2.32, 3.51, 34.27], [-1.38, 3.5, 33.97], [-3.51, 1.96, 33.47], [-4.58, 3.54, 32.99], [-2.33, 1.9, 31.95], [-1.29, 3.45, 31.38], [-3.86, 2.07, 30.85], [-4.8, 2.04, 30.56], [-6.03, 3.51, 48.63], [-7.0, 3.51, 48.57], [-0.59, 1.96, 47.64], [-8.68, 3.51, 47.27], [-6.41, 1.96, 46.16], [-7.53, 3.51, 45.74], [-0.36, 1.96, 45.13], [-8.69, 1.96, 44.87], [-6.95, 3.51, 43.82], [-6.0, 3.52, 43.54], [-8.11, 1.96, 42.96], [-9.24, 3.51, 42.5], [-6.91, 1.97, 41.44], [-5.79, 3.51, 40.98], [-8.32, 1.97, 40.41], [-9.28, 1.97, 40.12], [-6.39, 3.51, 39.06], [-7.35, 3.51, 38.78], [-0.58, 1.96, 38.21], [-8.75, 3.51, 37.74], [-6.43, 1.97, 36.69], [-7.55, 3.51, 36.23], [-0.38, 1.96, 35.65], [-8.71, 1.96, 35.37], [-7.0, 3.52, 34.27], [-6.04, 3.53, 34.03], [-8.14, 1.97, 33.45], [-9.27, 3.49, 32.85], [-6.96, 1.98, 31.93], [-5.81, 3.47, 31.57], [-8.58, 1.65, 30.69], [-0.24, 1.6, 30.42]], "relaxed_positions_A": [[-9.28, 2.33, 7.37], [-9.28, 9.17, 8.51], [-2.39, 2.33, 8.45], [-9.28, 4.76, 8.51], [-6.89, 2.32, 8.45], [-6.96, 4.65, 10.13], [-2.32, 4.65, 10.13], [-2.32, 6.97, 11.77], [-9.28, 4.65, 11.77], [-2.32, 2.32, 11.77], [-9.28, 0.0, 11.77], [-9.28, 2.32, 13.4], [-9.28, 6.96, 13.4], [0.0, 0.0, 15.04], [-2.32, 2.32, 15.04], [0.0, 4.64, 15.04], [-6.96, 2.32, 15.04], [-6.96, 4.64, 16.68], [-2.32, 4.64, 16.68], [-6.96, 2.32, 18.32], [0.0, 4.64, 18.32], [-2.32, 2.32, 18.32], [0.0, 0.0, 18.32], [0.0, 2.32, 19.96], [0.0, 6.96, 19.96], [0.0, 0.0, 21.6], [-2.32, 2.32, 21.6], [0.0, 4.64, 21.6], [-2.32, 6.96, 21.6], [-6.96, 4.64, 23.25], [-2.32, 4.64, 23.25], [-6.97, 2.31, 24.87], [-9.27, 4.64, 24.91], [-6.96, 6.97, 24.87], [-0.0, 0.0, 24.93], [-0.01, 2.31, 26.54], [-9.29, 6.99, 26.53], [-0.27, 0.0, 28.36], [-2.34, 2.25, 28.04], [-9.05, 4.69, 28.25], [-6.96, 2.41, 28.1], [-2.24, 4.5, 29.29], [-4.64, 6.97, 7.37], [-4.64, 4.53, 8.51], [-7.03, 6.97, 8.45], [-4.64, 0.12, 8.51], [-2.25, 6.97, 8.45], [-2.32, 0.0, 10.13], [-6.97, 0.0, 10.13], [-6.96, 2.32, 11.77], [-4.64, 0.0, 11.77], [-6.96, 6.97, 11.77], [-4.64, 4.64, 11.77], [-4.64, 6.96, 13.4], [-4.64, 2.32, 13.4], [-4.64, 4.64, 15.04], [-6.96, 6.96, 15.04], [-4.64, 0.0, 15.04], [-2.32, 6.96, 15.04], [-2.32, 0.0, 16.68], [-6.96, 0.0, 16.68], [-2.32, 6.96, 18.32], [-4.64, 0.0, 18.32], [-6.96, 6.96, 18.32], [-4.64, 4.64, 18.32], [-4.64, 6.96, 19.96], [-4.64, 2.32, 19.96], [-4.64, 4.64, 21.6], [-6.96, 6.96, 21.6], [-4.64, 0.0, 21.6], [-6.96, 2.32, 21.6], [-2.32, 0.0, 23.25], [-6.96, 0.0, 23.25], [-2.31, 6.96, 24.87], [-4.63, 9.28, 24.92], [-2.31, 2.33, 24.85], [-4.65, 4.63, 24.89], [-4.64, 6.96, 26.5], [-4.64, 2.3, 26.52], [-4.8, 4.64, 28.2], [-6.93, 6.91, 28.11], [-4.4, 9.21, 28.32], [-2.32, 6.89, 28.1], [-6.94, 0.04, 29.09], [-1.42, 0.42, 48.63], [-2.39, 0.42, 48.56], [-5.26, 8.16, 47.63], [-4.07, 0.42, 47.27], [-1.8, 8.16, 46.16], [-2.92, 0.42, 45.74], [-5.04, 8.15, 45.13], [-4.08, 8.15, 44.87], [-2.34, 0.42, 43.81], [-1.39, 0.42, 43.53], [-3.51, 8.16, 42.95], [-4.63, 0.42, 42.49], [-2.3, 8.16, 41.43], [-1.18, 0.42, 40.97], [-3.71, 8.16, 40.4], [-4.67, 8.16, 40.12], [-1.78, 0.42, 39.06], [-2.74, 0.41, 38.78], [-5.26, 8.16, 38.2], [-4.14, 0.42, 37.74], [-1.82, 8.16, 36.69], [-2.94, 0.42, 36.22], [-5.06, 8.15, 35.64], [-4.1, 8.16, 35.36], [-2.36, 0.4, 34.32], [-1.4, 0.4, 34.1], [-3.53, 8.17, 33.44], [-4.64, 0.42, 32.96], [-2.31, 8.14, 31.94], [-1.17, 0.38, 31.65], [-3.77, 8.13, 30.92], [-4.68, 8.16, 30.53], [-6.07, 0.42, 48.63], [-7.04, 0.42, 48.56], [-0.62, 8.16, 47.63], [-8.71, 0.42, 47.27], [-6.45, 8.16, 46.16], [-7.57, 0.42, 45.74], [-0.39, 8.15, 45.13], [-8.72, 8.15, 44.87], [-6.99, 0.42, 43.81], [-6.03, 0.42, 43.53], [-8.15, 8.16, 42.95], [-9.27, 0.42, 42.49], [-6.95, 8.16, 41.43], [-5.83, 0.42, 40.97], [-8.36, 8.16, 40.4], [-9.31, 8.16, 40.12], [-6.42, 0.42, 39.06], [-7.38, 0.41, 38.78], [-0.62, 8.16, 38.2], [-8.78, 0.42, 37.74], [-6.46, 8.16, 36.69], [-7.58, 0.42, 36.22], [-0.42, 8.15, 35.64], [-8.74, 8.16, 35.36], [-6.98, 0.41, 34.32], [-6.03, 0.42, 34.02], [-8.1, 8.14, 33.47], [-9.23, 0.39, 33.05], [-6.91, 8.13, 31.95], [-5.86, 0.46, 31.41], [-8.56, 8.17, 30.73], [-0.24, 8.2, 30.54], [-1.42, 6.61, 48.63], [-2.39, 6.61, 48.56], [-5.26, 5.06, 47.63], [-4.07, 6.61, 47.27], [-1.8, 5.06, 46.16], [-2.92, 6.61, 45.74], [-5.04, 5.06, 45.13], [-4.08, 5.06, 44.87], [-2.34, 6.61, 43.81], [-1.39, 6.61, 43.53], [-3.51, 5.06, 42.95], [-4.63, 6.61, 42.49], [-2.3, 5.06, 41.43], [-1.18, 6.61, 40.97], [-3.71, 5.07, 40.4], [-4.67, 5.06, 40.12], [-1.78, 6.61, 39.06], [-2.74, 6.6, 38.78], [-5.26, 5.06, 38.2], [-4.14, 6.61, 37.74], [-1.82, 5.06, 36.69], [-2.94, 6.61, 36.22], [-5.06, 5.06, 35.64], [-4.1, 5.06, 35.36], [-2.35, 6.63, 34.32], [-1.41, 6.63, 34.04], [-3.47, 5.08, 33.46], [-4.6, 6.61, 32.97], [-2.23, 5.12, 32.0], [-1.11, 6.6, 31.47], [-3.93, 5.09, 30.8], [-4.89, 5.07, 30.54], [-6.07, 6.61, 48.63], [-7.04, 6.61, 48.56], [-0.62, 5.06, 47.63], [-8.71, 6.61, 47.27], [-6.45, 5.06, 46.16], [-7.57, 6.61, 45.74], [-0.39, 5.06, 45.13], [-8.72, 5.06, 44.87], [-6.99, 6.61, 43.81], [-6.03, 6.61, 43.53], [-8.15, 5.06, 42.95], [-9.27, 6.61, 42.49], [-6.95, 5.06, 41.43], [-5.83, 6.61, 40.97], [-8.36, 5.07, 40.4], [-9.31, 5.06, 40.12], [-6.42, 6.61, 39.06], [-7.38, 6.6, 38.78], [-0.62, 5.06, 38.2], [-8.78, 6.61, 37.74], [-6.46, 5.06, 36.69], [-7.58, 6.61, 36.22], [-0.42, 5.06, 35.64], [-8.74, 5.06, 35.36], [-6.99, 6.6, 34.32], [-6.04, 6.59, 34.05], [-8.19, 5.04, 33.42], [-9.24, 6.63, 32.99], [-6.94, 5.06, 31.93], [-5.79, 6.65, 31.49], [-8.31, 5.27, 30.93], [-9.19, 5.35, 30.48], [-1.42, 3.51, 48.63], [-2.39, 3.51, 48.56], [-5.26, 1.97, 47.63], [-4.07, 3.51, 47.27], [-1.8, 1.97, 46.16], [-2.92, 3.51, 45.74], [-5.04, 1.96, 45.13], [-4.08, 1.96, 44.87], [-2.34, 3.51, 43.81], [-1.39, 3.52, 43.53], [-3.51, 1.97, 42.95], [-4.63, 3.51, 42.49], [-2.3, 1.97, 41.43], [-1.18, 3.52, 40.97], [-3.71, 1.97, 40.4], [-4.67, 1.97, 40.12], [-1.78, 3.51, 39.06], [-2.74, 3.51, 38.78], [-5.26, 1.97, 38.2], [-4.14, 3.51, 37.74], [-1.82, 1.97, 36.69], [-2.94, 3.51, 36.22], [-5.06, 1.96, 35.64], [-4.1, 1.97, 35.36], [-2.35, 3.51, 34.3], [-1.42, 3.51, 34.0], [-3.55, 1.96, 33.45], [-4.6, 3.54, 33.0], [-2.33, 1.89, 31.98], [-1.3, 3.42, 31.36], [-3.87, 2.08, 30.85], [-4.81, 2.06, 30.58], [-6.07, 3.51, 48.63], [-7.04, 3.51, 48.56], [-0.62, 1.97, 47.63], [-8.71, 3.51, 47.27], [-6.45, 1.97, 46.16], [-7.57, 3.51, 45.74], [-0.39, 1.96, 45.13], [-8.72, 1.96, 44.87], [-6.99, 3.51, 43.81], [-6.03, 3.52, 43.53], [-8.15, 1.97, 42.95], [-9.27, 3.51, 42.49], [-6.95, 1.97, 41.43], [-5.83, 3.52, 40.97], [-8.36, 1.97, 40.4], [-9.31, 1.97, 40.12], [-6.42, 3.51, 39.06], [-7.38, 3.51, 38.78], [-0.62, 1.97, 38.2], [-8.78, 3.51, 37.74], [-6.46, 1.97, 36.69], [-7.58, 3.51, 36.22], [-0.42, 1.96, 35.64], [-8.74, 1.97, 35.36], [-7.03, 3.53, 34.3], [-6.07, 3.54, 34.04], [-8.17, 1.98, 33.43], [-9.29, 3.49, 32.85], [-6.96, 2.0, 31.97], [-5.82, 3.49, 31.56], [-8.58, 1.67, 30.69], [-0.25, 1.65, 30.47]], "largest_force_eV_per_A": 0.126}, "notes_on_the_results": {"warnings": ["YPtSb's bare levels, and so the dipole, are those of its partly filled plane, and may be far from a real surface's. So may the line-up, where the crystals hardly bond."]}, "run_times": ["structure search with the learned potential PET-MAD and D3 (276 atoms): 838 s on 16 vCPUs (AMD EPYC).", "r²SCAN+rVV10 potentials and edges of a bulk crystal in our DFT code, 2 runs (3 to 16 atoms): 6 to 7 s each on 16 vCPUs (AMD EPYC, Intel Xeon).", "HSE06 band edges of a bulk crystal in our DFT code, 2 runs (3 to 16 atoms): 7 to 9 s each on 16 vCPUs (AMD EPYC).", "r²SCAN+rVV10 relaxation of a slab in our DFT code, 3 runs (84 to 276 atoms): 205 to 1,736 s each on 16 vCPUs (Intel Xeon).", "r²SCAN+rVV10 single point of a slab in our DFT code, 3 runs (84 to 276 atoms): 55 to 358 s each on 16 vCPUs (Intel Xeon)."]}